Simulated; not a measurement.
{"formula": "Ra3Sb2S8", "space_group": "P-3m1", "property": "orbital make-up of the electronic states", "method": {"name": "r²SCAN+rVV10, with Löwdin's projections of the states", "program": "our DFT code", "known_error": "In our tests on 61 crystals, our DFT code and VASP agreed within 0.05 eV on a centre and 1 point on a share nine times in ten, but another choice of orbitals often changes a share by 10 to 60% of itself, and typically moves a centre by 0.1 eV, or by 0.3 for an early metal's d and 0.7 for a metal's p."}, "notes": ["Our DFT code projects the states on free atoms' orbitals, made orthogonal by Löwdin's method, and our own script averages over energy, so counts and shares are approximate.", "A shell's centre is the mean energy of the middle 80% of its filled states, over all its element's atoms, and its marks are the means around their 10% and 90% points. Its count includes its share of the bonds, so a formally empty shell has one too.", "Energies are from the valence-band top, and states are counted down to −17 eV. A shell may have gaps between its marks, so its centre is a mean and needn't be a level. Weight in a distant band can pull a mark far out, and the centre too.", "The shares of the highest filled and the lowest empty state are means over any states that are degenerate with them. Those within 0.3 eV can differ, since a flatter band nearby can outweigh that state.", "The rest of the states lies in shells that aren't named, such as most elements' outer s, or in no orbital, as between the atoms. Most metals' empty p shells aren't projected on, so their neighbours' counts and shares take in part of that weight.", "The empty d shell of Ra is projected on for the shares, and not for the counts.", "The d shell of Ra is wide enough to take in part of the neighbours' states, so its weight in the filled states can be too high.", "These states are calculated without spin–orbit coupling, which would split Sb 5p.", "The remaining notes are on the crystal's structure and ground state.", "Nearly all the compounds of Ra from which the hull is built are copies of like elements' compounds, so a missing competing phase is likelier than usual.", "The gap in r²SCAN+rVV10 is typically 20 to 30% too narrow, by our tests."], "structure": {"cell": {"a": 6.97, "c": 9.173}, "sites": [["Ra", "1a", 0, 0, 0], ["Ra", "2d", "1/3", "2/3", 0.3807], ["Sb", "2d", "1/3", "2/3", 0.7925], ["S", "2d", "1/3", "2/3", 0.0437], ["S", "6i", 0.1581, 0.8419, 0.6871]], "relaxed_in": "r²SCAN+rVV10", "starting_structure": "a guess, made by putting other elements into another crystal's structure, with its cell estimated from like compounds, by learned potentials and a fit to DFT's volumes"}, "values": {"filled_shells": {"Sb 5s": {"electrons_per_atom": 1.3, "centre_eV": -10.73, "lower_mark_eV": -14.0, "upper_mark_eV": -7.1}, "Sb 5p": {"electrons_per_atom": 2.5, "centre_eV": null, "lower_mark_eV": null, "upper_mark_eV": -3.1}, "S 3p": {"electrons_per_atom": 4.9, "centre_eV": -1.71, "lower_mark_eV": -4.5, "upper_mark_eV": -0.5}}, "shares_within_0.3_eV_of_the_valence_band_top_percent": {"S 3p": 95, "Ra 6d": 2, "the rest": 3}, "shares_within_0.3_eV_of_the_conduction_band_bottom_percent": {"S 3p": 52, "Sb 5s": 31, "Ra 6d": 4, "Sb 5p": 1, "the rest": 12}, "shares_of_the_highest_filled_state_percent": {"S 3p": 99, "the rest": 1}, "shares_of_the_lowest_empty_state_percent": {"S 3p": 50, "Sb 5s": 34, "Ra 6d": 5, "the rest": 12}}, "ground_state": {"method": "r²SCAN+rVV10", "program": "our DFT code", "energy_above_hull_meV_per_atom": 30, "magnetic_order": "none"}, "notes_on_the_results": {"notes": ["Part of Sb 5p lies far down, among the s bands, which pull its lower mark down to −12.2 eV, and can pull its centre too, which comes out at −6.09 eV, so neither is given as a value."]}, "run_times": {"this_property": ["Our DFT code, r²SCAN+rVV10 single point with density of states, 2 runs (13 atoms, 48 k-points, 486-point k-mesh for the density of states): 26 to 27 s each on 16 vCPUs (Intel Xeon).", "Of these, the runs added for the analysis of the shells (methods run: r²SCAN+rVV10) used 7.2 vCPU-minutes.", "Of these, the runs added for the analysis of the band edges (methods run: r²SCAN+rVV10) used 6.9 vCPU-minutes.", "A calculation may also rest on runs that weren't added for it."]}}